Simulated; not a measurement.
{"material": "Fm-3m Ni(100) on R-3c AlF₃(01-12)", "family": "metals on semiconductors and insulators", "design": {"substrate": "AlF3", "film": "Ni", "fit": 1}, "method": "One abrupt interface between two stoichiometric slabs in vacuum, at 0 K, with the film strained to the substrate. Each crystal was relaxed beforehand in r²SCAN+rVV10 in VASP. The learned potential PET-MAD ranked its faces and endings, and with D3 chose the arrangement, and but for a ferromagnet set the film's thinning and inner displacements and each slab's far face, which DFT holds as they are. r²SCAN+rVV10 in our DFT code (PAW, 480 eV, dipole correction) relaxed up to 6 Å on each side of the interface, and the same atoms of each slab alone, for up to three pairs of endings. The values are those of the pair with the highest work of separation less what its two cuts cost in the potential. Band edges are those of the unstrained bulk crystals in HSE06, plus any spin–orbit shift from r²SCAN in VASP, lined up by the atoms' potentials in each slab's middle, and followed to the interface along any field there.", "check_against_measurements": {"summary": "The barriers were compared with published measurements on 249 pairs, whatever face was measured and with a pair's two barriers related by its measured gap, and were 0.45 eV off for electrons and 0.53 for holes (root mean square), with the largest misses on wide gaps. Their differences between two substrates under one metal beat predicting none, though for electrons only narrowly without the gaps of over 5 eV, but those between two metals on one substrate didn't: they were 0.44 eV off against 0.38, though 70% of those measured at 0.2 eV or more had the right sign. The works were compared with those of 62 pairs, mostly from liquid drops on ceramics or glass and then raised by 28% (the median by which the solid metals' calculated surface energies exceed their liquids' measured surface tensions), and were 0.76 J/m² too high on average, most of all on nitrides, SiC and diamond, and their differences were worse than predicting none (1.04 against 0.54 J/m²). The dipole is unchecked. Where two metals' barriers were calculated to differ by 0.65 eV or more, the measured difference was typically a third of that, so a ranking of metals is the calculation's, and may not hold in real contacts. The 25 electron barriers that were calculated at 0.6 eV or less, with 1.5 eV or more for holes, were 0.5 eV too low on average. About a fifth of the library was added after this comparison: most of its magnets, ordered alloys and semimetals, every crystal of over 24 atoms, and those with Pr, Nd or a noble gas. Eleven electron barriers with those metals, seven of them Cr's, were then 0.77 eV off, or 0.43 without Cr on BN, which was 2.2 eV too low. Three more were stopped unfinished.", "properties": {"electron barrier": {"bar": "missed, with an error in a change of substrate of 0.63 eV, against a bar of 0.40 and 1.31 for predicting no change", "least_change_taken_as_resolved": "0.65 eV"}, "hole barrier": {"bar": "missed, with an error in a change of substrate of 0.80 eV, against a bar of 0.40 and 1.71 for predicting no change", "least_change_taken_as_resolved": "0.8 eV"}}, "failed": {"a barrier's change between two metals on one substrate": "an error of 0.44 eV, against a bar of 0.40 and 0.38 for predicting no change", "work of separation": "an error in a change of 1.04 J/m², against a bar of 0.45 and 0.54 for predicting no change"}}, "warnings": ["Nothing tests whether the two crystals would react, or whether this interface could be grown. Other faces, endings or oxygen contents can give very different values."], "caution": "Some of these results are doubtful; see the notes after them.", "substrate": {"formula": "AlF3", "space_group": "R-3c", "lattice_lengths_A": [4.795, 4.795, 12.48], "face": "(01-12)", "cells_in_the_ending": 1, "outer_planes_before_relaxing": "F, F₂ at 1.4 Å, Al₂ at 1.7 Å, F₂ at 2.1 Å", "hse06_gap_eV": 10.75, "spin_orbit_coupling_included": false, "bare_ionisation_energy_eV": 13.55, "bare_electron_affinity_eV": 2.8}, "film": {"formula": "Ni", "space_group": "Fm-3m", "lattice_lengths_A": [3.469, 3.469, 3.469], "face": "(100)", "cells_in_the_ending": 1, "outer_planes_before_relaxing": "Ni, Ni at 1.7 Å", "bare_work_function_eV": 5.06}, "fit": "4 cells of Ni(100) on 1 of AlF₃(01-12), with [01-1] along [2-1-10], in 24.0 Å² and 76 atoms; the film is strained by +1.9% and −2.3% in the plane and +0.2% along its normal", "values": {"electron_barrier_eV": 2.18, "hole_barrier_eV": 8.57, "work_of_separation_J_per_m2": 0.53, "shortest_distance_across_A": 1.99, "interface_dipole_eV": 0.08}, "standard_errors": {}, "definitions": {"electron_barrier_eV": "The substrate's conduction edge less the Fermi level.", "hole_barrier_eV": "The Fermi level less the substrate's valence edge.", "work_of_separation_J_per_m2": "The energy to part the interface into two relaxed slabs, with the film still strained.", "shortest_distance_across_A": "The shortest distance between an atom of the substrate and one of the film.", "interface_dipole_eV": "How far joining raises the film's levels against the substrate's, from where a common vacuum level puts them."}, "search": ["the learned potential PET-MAD, with D3's dispersion, relaxed 32 placings, and has a work of separation of 0.62 J/m² for this one", "AlF₃ ends, before relaxing and in one cell of its face, in F, F₂ at 1.4 Å, Al₂ at 1.7 Å, F₂ at 2.1 Å", "in the search, ferromagnetic Ni kept its bulk's structure throughout"], "other_endings": [], "bonding": "shortest distance across 1.99 Å (Ni–F, the film's atom first); contacts within 1.17 times their covalent radii and 0.7 Å of both atoms' shortest: Ni–F 4.2 per nm² at 1.99 Å", "structure": {"cell_A": [[4.795, 0.0, 0.0], [0.0, 4.997, 0.0], [0.0, 0.0, 48.0]], "symbols": "F F F Al Al F F F F F F Al Al F F F F F F Al Al F F F F F F Al Al F F F F F F Al Al F F F F F F Al Al F F F Ni Ni Ni Ni Ni Ni Ni Ni Ni Ni Ni Ni Ni Ni Ni Ni Ni Ni Ni Ni Ni Ni Ni Ni Ni Ni Ni Ni", "substrate_atoms": 48, "positions_from_the_learned_potential_A": [[4.31, 1.12, 7.39], [1.52, 2.05, 8.78], [1.11, 4.5, 8.72], [0.03, 0.99, 8.98], [2.39, 3.46, 9.32], [3.43, 4.88, 9.44], [3.85, 2.48, 9.49], [1.85, 3.39, 10.97], [0.47, 0.88, 10.83], [3.83, 4.3, 12.27], [3.35, 1.81, 12.27], [2.4, 3.29, 12.67], [0.01, 0.79, 12.59], [0.96, 2.27, 12.99], [1.44, 4.77, 12.99], [4.31, 0.69, 14.37], [2.88, 3.19, 14.37], [1.44, 1.61, 15.75], [0.96, 4.11, 15.75], [4.8, 0.59, 16.09], [2.4, 3.09, 16.09], [3.35, 4.57, 16.44], [3.84, 2.07, 16.44], [1.91, 2.99, 17.82], [0.48, 0.49, 17.82], [3.84, 3.91, 19.2], [3.35, 1.41, 19.2], [2.4, 2.89, 19.55], [4.8, 0.4, 19.55], [0.96, 1.88, 19.9], [1.44, 4.38, 19.9], [4.31, 0.3, 21.28], [2.88, 2.8, 21.28], [1.47, 1.2, 22.68], [0.97, 3.69, 22.69], [0.01, 0.19, 22.96], [2.42, 2.69, 23.01], [3.38, 4.17, 23.4], [3.86, 1.67, 23.4], [1.95, 2.59, 24.82], [0.55, 0.09, 24.7], [3.81, 3.56, 26.28], [3.34, 0.97, 26.21], [2.36, 2.49, 26.58], [0.03, 0.01, 26.34], [0.88, 1.44, 26.88], [1.35, 3.98, 26.92], [2.84, 2.36, 28.21], [0.25, 2.4, 40.61], [1.45, 1.15, 38.87], [0.25, 2.4, 37.13], [1.45, 1.15, 35.39], [0.25, 2.4, 33.65], [1.45, 1.15, 31.91], [0.25, 2.4, 30.18], [2.65, 2.4, 40.61], [3.85, 1.15, 38.87], [2.65, 2.4, 37.13], [3.85, 1.15, 35.39], [2.65, 2.4, 33.65], [3.85, 1.15, 31.91], [2.65, 2.4, 30.18], [0.25, 4.9, 40.61], [1.45, 3.65, 38.87], [0.25, 4.9, 37.13], [1.45, 3.65, 35.39], [0.25, 4.9, 33.65], [1.45, 3.65, 31.91], [0.25, 4.9, 30.18], [2.65, 4.9, 40.61], [3.85, 3.65, 38.87], [2.65, 4.9, 37.13], [3.85, 3.65, 35.39], [2.65, 4.9, 33.65], [3.85, 3.65, 31.91], [2.65, 4.9, 30.18]], "relaxed_positions_A": [[4.31, 1.12, 7.39], [1.52, 2.05, 8.78], [1.11, 4.5, 8.72], [0.03, 0.99, 8.98], [2.39, 3.46, 9.32], [3.43, 4.88, 9.44], [3.85, 2.48, 9.49], [1.85, 3.39, 10.97], [0.47, 0.88, 10.83], [3.83, 4.3, 12.27], [3.35, 1.81, 12.27], [2.4, 3.29, 12.67], [0.01, 0.79, 12.59], [0.96, 2.27, 12.99], [1.44, 4.77, 12.99], [4.31, 0.69, 14.37], [2.88, 3.19, 14.37], [1.44, 1.61, 15.75], [0.96, 4.11, 15.75], [4.8, 0.59, 16.09], [2.4, 3.09, 16.09], [3.35, 4.57, 16.44], [3.84, 2.07, 16.44], [1.91, 2.99, 17.82], [0.48, 0.49, 17.82], [3.84, 3.91, 19.2], [3.35, 1.41, 19.2], [2.4, 2.89, 19.55], [4.8, 0.4, 19.55], [0.96, 1.88, 19.9], [1.44, 4.38, 19.9], [4.31, 0.3, 21.28], [2.88, 2.8, 21.28], [1.45, 1.21, 22.66], [0.96, 3.7, 22.66], [0.01, 0.19, 22.99], [2.41, 2.69, 23.03], [3.36, 4.18, 23.37], [3.85, 1.67, 23.37], [1.94, 2.59, 24.78], [0.53, 0.09, 24.71], [3.82, 3.56, 26.16], [3.36, 0.99, 26.15], [2.39, 2.49, 26.56], [0.02, 0.01, 26.4], [0.92, 1.45, 26.85], [1.37, 3.97, 26.87], [2.94, 2.38, 28.16], [0.24, 2.4, 40.59], [1.44, 1.15, 38.85], [0.24, 2.4, 37.11], [1.44, 1.15, 35.38], [0.24, 2.4, 33.64], [1.44, 1.16, 31.89], [0.25, 2.4, 30.24], [2.64, 2.4, 40.59], [3.84, 1.15, 38.85], [2.64, 2.4, 37.11], [3.84, 1.15, 35.38], [2.64, 2.4, 33.64], [3.84, 1.15, 31.88], [2.62, 2.4, 30.13], [0.24, 4.9, 40.59], [1.44, 3.65, 38.85], [0.24, 4.9, 37.11], [1.44, 3.65, 35.38], [0.24, 4.9, 33.64], [1.45, 3.64, 31.89], [0.24, 4.9, 30.2], [2.64, 4.9, 40.59], [3.84, 3.65, 38.85], [2.64, 4.9, 37.11], [3.84, 3.65, 35.38], [2.64, 4.9, 33.64], [3.84, 3.65, 31.88], [2.64, 4.9, 30.23]], "largest_force_eV_per_A": 0.05}, "notes_on_the_results": {"known_limit": "An outer plane is only partly filled on AlF₃(01-12) (which keeps F of a plane of F₂). Such a face's bare levels may be far from a real surface's, and so may the line-up where the crystals hardly bond. Against measurements of liquid metals on crystals with a gap, this method's works of separation did worse than predicting no change. They are those of ideal, clean faces, and can be many times the measured ones, above all on diamond, SiC and nitrides. Our DFT code often warns that a k-mesh, which is shifted off Γ, lacks the crystal's symmetry. For 107 bulk crystals with that warning, the HSE06 gaps were within 0.1 eV of VASP's. Its effect on the slabs is untested."}, "run_times": ["structure search with the learned potential PET-MAD and D3 (76 atoms): 243 s on 16 vCPUs (AMD EPYC).", "r²SCAN+rVV10 potentials and edges of a bulk crystal in our DFT code (8 atoms): 9 s on 16 vCPUs (AMD EPYC).", "HSE06 band edges of a bulk crystal in our DFT code (8 atoms): 10 s on 16 vCPUs (Intel Xeon).", "r²SCAN+rVV10 relaxation of a slab in our DFT code, 3 runs (28 to 76 atoms): 49 to 749 s each on 16 vCPUs (AMD EPYC, Intel Xeon).", "r²SCAN+rVV10 single point of a slab in our DFT code, 3 runs (28 to 76 atoms): 25 to 333 s each on 16 vCPUs (AMD EPYC)."]}